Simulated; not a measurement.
{"formula": "Rb2Gd4Ag4S9", "space_group": "C2/m", "property": "altermagnetism and spin splitting", "method": {"name": "r²SCAN", "program": "dft", "known_error": "Its classing of a given order agreed with a second analysis for all 137 antiferromagnets in our tests, so it is as sure as the calculated order and structure."}, "notes": ["These values belong to the calculated collinear order, which may well not be the real one, and another order would have others.", "The remaining notes are on the crystal's structure and ground state.", "The gap in r²SCAN is typically 20 to 30% too narrow, by our tests.", "r²SCAN can choose the wrong magnetic order, or give one to a crystal that really has none."], "values": {"is_altermagnet": false, "largest_spin_moment_within_a_sphere_μB": 6.97}, "structure": {"cell": {"a": 14.434, "b": 4.137, "c": 16.456, "beta": 109.44}, "sites": [["Rb", "4i", 0.033, 0, 0.772], ["Ag", "4i", 0.2443, 0, 0.2266], ["Ag", "4i", 0.4359, 0, 0.5488], ["Gd", "4i", 0.2347, 0, 0.6076], ["Gd", "4i", 0.3483, 0, 0.9457], ["S", "2a", 0, 0, 0], ["S", "4i", 0.1522, 0, 0.4264], ["S", "4i", 0.2898, 0, 0.0923], ["S", "4i", 0.3578, 0, 0.7798], ["S", "4i", 0.3826, 0, 0.3714]], "relaxed_in": "r²SCAN", "starting_structure": "a guess, made by putting other elements into another crystal's structure, and relaxing or resizing it with learned potentials"}, "ground_state": {"method": "r²SCAN", "program": "dft", "energy_above_hull_meV_per_atom": 10, "magnetic_order": "antiferromagnetic"}, "notes_on_the_results": {"notes": ["In the calculated order, spins are opposed in 1/3 of the Gd2–Gd2 pairs at 4.14 Å and in all of the Gd1–Gd1 pairs at 4.25 Å. An element's sites are numbered as they come in the structure. The real crystal's pattern can be another.", "It isn't an altermagnet, since an inversion takes one spin's atoms to the other's, which makes the two spins' bands the same at every k-point. None of the orders that were searched is one."]}}